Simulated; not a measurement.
{"formula": "Ga4B6O15", "space_group": "R3", "property": "orbital make-up of the electronic states", "method": {"name": "r²SCAN, with Löwdin's projections of the states", "program": "our DFT code", "known_error": "In our tests on 61 crystals, our DFT code and VASP agreed within 0.05 eV on a centre and 1 point on a share nine times in ten, but another choice of orbitals often changes a share by 10 to 60% of itself, and typically moves a centre by 0.1 eV, or by 0.3 for an early metal's d and 0.7 for a metal's p."}, "notes": ["Our DFT code projects the states on free atoms' orbitals, made orthogonal by Löwdin's method, and our own script averages over energy, so counts and shares are approximate.", "A shell's centre is the mean energy of the middle 80% of its filled states, over all its element's atoms, and its marks are the means around their 10% and 90% points. Its count includes its share of the bonds, so a formally empty shell has one too.", "What a shell has below the lowest energy that is counted, as in the 2s bands of N, O and F, is left out, so its count can be short.", "Energies are from the valence-band top, and states are counted down to −12 eV, or −17 for Ga 4s. A shell may have gaps between its marks, so its centre is a mean and needn't be a level. Weight in a distant band can pull a mark far out, and the centre too.", "The shares of the highest filled and the lowest empty state are means over any states that are degenerate with them. Those within 0.3 eV can differ, since a flatter band nearby can outweigh that state.", "The remaining notes are on the crystal's structure and ground state.", "The gap in r²SCAN is typically 20 to 30% too narrow, by our tests."], "caution": "Some of these results are doubtful; see the notes after them.", "structure": {"cell": {"a": 11.854, "c": 6.572}, "sites": [["Ga", "3a", 0, 0, 0], ["Ga", "9b", 0.0283, 0.7707, 0.0593], ["B", "9b", 0.1832, 0.0448, 0.3174], ["B", "9b", 0.1953, 0.725, 0.3241], ["O", "9b", 0.0538, 0.1528, 0.1888], ["O", "9b", 0.0717, 0.6842, 0.2629], ["O", "9b", 0.1542, 0.1201, 0.8558], ["O", "9b", 0.1614, 0.0337, 0.5264], ["O", "9b", 0.1779, 0.7968, 0.9006]], "relaxed_in": "r²SCAN", "starting_structure": "a guess, made by putting other elements into another crystal's structure, and relaxing or resizing it with learned potentials"}, "values": {"filled_shells": {"Ga 4s": {"electrons_per_atom": 0.5, "centre_eV": -6.43, "lower_mark_eV": -8.2, "upper_mark_eV": -3.0}, "Ga 4p": {"electrons_per_atom": 0.8, "centre_eV": -4.46, "lower_mark_eV": -7.2, "upper_mark_eV": -1.7}, "B 2p": {"electrons_per_atom": 1.0, "centre_eV": -4.68, "lower_mark_eV": -7.2, "upper_mark_eV": -2.4}, "O 2p": {"electrons_per_atom": 4.9, "centre_eV": -2.98, "lower_mark_eV": -7.0, "upper_mark_eV": -0.6}}, "shares_within_0.3_eV_of_the_valence_band_top_percent": {"O 2p": 96, "B 2p": 1, "the rest": 2}, "shares_within_0.3_eV_of_the_conduction_band_bottom_percent": {"Ga 4s": 36, "B 2p": 6, "O 2p": 5, "Ga 4p": 4, "the rest": 49}, "shares_of_the_highest_filled_state_percent": {"O 2p": 97, "B 2p": 1, "the rest": 2}, "shares_of_the_lowest_empty_state_percent": {"Ga 4s": 39, "B 2p": 5, "O 2p": 3, "Ga 4p": 1, "the rest": 52}}, "ground_state": {"method": "r²SCAN", "program": "our DFT code", "energy_above_hull_meV_per_atom": 29, "magnetic_order": "none"}, "notes_on_the_results": {"notes": ["The rest of the states lies in shells that aren't named, such as most elements' outer s, or in no orbital, as between the atoms. At the conduction-band bottom it is so large that the named shells are a poor description."]}, "run_times": {"this_property": ["Our DFT code, r²SCAN single point with density of states (25 atoms, 5×5×5 k-mesh, 10×10×10 k-mesh for the density of states): 60 s on 16 vCPUs (AMD EPYC)."]}}